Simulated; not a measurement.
{"reaction": "GaF3 + Ga(CH3)3 → Ga(CH3)F2 + Ga(CH3)2F", "what": "Exchange of ligands in the gas: F on Ga changes places with CH3 on the Ga of Ga(CH3)3.", "about": "One reaction of two uncharged molecules in the gas. The first is a precursor for atomic layer or chemical vapour deposition, a fragment of one or the product of its earlier exchanges, and the other a co-reactant, etchant, by-product or radical that it may meet. Such reactions run where doses overlap, and are only analogues of those on a surface. The reaction was listed by rule, so the same pair may react faster in another way, and its molecules may never have been made. Each is taken as a monomer, though some, such as BH3 and many of Al's, dimerise. Formulas show which atoms are joined, and no multiple bonds.", "method": {"program": "PySCF 2.15.1, in Gaussian basis sets with density fitting. Elements beyond Kr have scalar-relativistic core potentials, and lighter ones no relativity.", "search": "The learned potential OrbMol-v2 searched each molecule's shapes, conformers and spins. It sought the path from random guesses with the bonds half made, and by drawing the free molecules together, and followed each saddle down on both sides. Isomers of one complex are taken to interconvert freely.", "structures": "The lowest few forms of each molecule and the lowest path's saddles were relaxed in ωB97X-D3(BJ), in def2-TZVP with def2-SVP on C and H. So were that path's intermediates, and the reactants' complex and the deepest one where the potential binds them by over 34 kJ/mol, in one whole spin. That functional also gave the harmonic vibrations (by finite differences), the dipoles, the Mayer bond orders and the Hirshfeld charges, whose free atoms are spherical, spin-restricted Hartree–Fock ones.", "energies": "Single points on those structures in def2-TZVPD, with no counterpoise correction. ωB97M-V is the main method, and each molecule has the spin that is lowest in it. Open shells are unrestricted, and so is a singlet saddle, pair's complex or molecule with a partly filled d shell, where ωB97X-D3(BJ) finds that lower. Those states were tested for stability only in that functional, from which the others start. The d⁰ molecules of Cr, Ru and Os were tested too, unless a doubt says otherwise, but are taken as open shells only where all four functionals prefer that by 8 kJ/mol or more, since exact exchange favours it. Other singlet molecules are restricted and untested. r²SCAN has no exact exchange, and usually puts barriers too low. Spin–orbit coupling is left out, but for the levels of free O, OH and halogen atoms, which are from separate first-order PBE0 runs in our DFT code.", "CCSD(T)": "On restricted Hartree–Fock orbitals with a frozen core, in def2-TZVPP, plus MP2's change on going to def2-QZVPP. It isn't extrapolated to a complete basis. Transition metals' outer s and p shells, and the d shells of Ga to Br and In to I, are correlated in these valence bases with no counterpoise correction, which overbinds their saddles and complexes (by up to 26 kJ/mol, or 39%, in a few tests in MP2).", "thermal_terms": "Ideal gases at 1 bar, of rigid rotors with unscaled harmonic vibrations, each in one conformer. The entropy of modes under about 100 cm⁻¹ is damped by Grimme's formula. All the methods share these terms.", "rates": "Transition-state theory from the free reactants over each saddle, with Eckart's tunnelling. That is in series with their meeting, as hard spheres 5 Å across, and with the products' parting, by detailed balance with such a meeting (or for a single product, with its falling apart at kT/h). They're forward rates, in the limit of high pressure, with any complex in a steady state. An error of 10 kJ/mol changes one eightfold at 300 °C. The shared entropies' error can be tenfold too, and isn't in the spread."}, "known_errors": ["Against measurements on small molecules, ωB97M-V missed three of our five marks. Its reaction enthalpies are off by 7 kJ/mol on average (8%) in 27 cases with no transition metal, which passed, and by 20 (24%) in 14 with one, which missed. Its 16 rates of abstraction are off threefold on average, which passed. Its 12 other rates are off twentyfold, and their changes between like cases by 106%, which missed. The worst are its only two of transition metals: Ti(NMe2)4 with NH3 is ten million times too slow, for no known reason, and Fe(CO)4 with H2, which changes spin, 20,000 times too fast. Its 20 activation energies are off by 7 kJ/mol (42%), which missed. In that order CCSD(T), which lacks that Ti case, is off by 6%, 16%, elevenfold, eightfold and 21%. Four more cases have no calculated rate. Nearly all the rates are of silanes and germanes, and none is of Mo, W, Ru, Rh or Ir, nor of an exchange between centres, a silylation, an addition to an oxo or a transfer of O.", "In 47 random cases with a rate, most of them small, a separate search from other random starts gave one over ten times higher in 1 (2%), by 300,000 times, and over ten times lower in 2.", "DFT refines only the potential's lowest saddle for a stage, unless that fails. "], "molecules": {"GaF3": {"spin": "singlet", "reacting_bonds": ["Ga–F 1.73 Å, order 1.06"], "charges_e": ["Ga +0.83"], "dipole_D": 0.02, "symmetry_number": 6}, "Ga(CH3)3": {"spin": "singlet", "reacting_bonds": ["Ga–C 1.97 Å, order 1.03"], "charges_e": ["Ga +0.52"], "dipole_D": 0.0, "symmetry_number": 6}, "Ga(CH3)F2": {"spin": "singlet", "reacting_bonds": ["Ga–C 1.93 Å, order 1.11"], "charges_e": ["Ga +0.69"], "dipole_D": 3.56, "symmetry_number": 2}, "Ga(CH3)2F": {"spin": "singlet", "reacting_bonds": ["Ga–F 1.78 Å, order 0.93"], "charges_e": ["Ga +0.59"], "dipole_D": 2.86, "symmetry_number": 2}}, "reaction_enthalpy_at_298_K_kJ_mol": {"ωB97M-V": -74.3, "PW6B95-D3(BJ)": -76.7, "PBE0-D3(BJ)": -73.6, "r²SCAN-D4": -74.6, "CCSD(T)": -68.5, "range": "8.2 kJ/mol, 11% of their mean size", "signs": "agree"}, "of_which_zero_point_kJ_mol": 2.1, "reaction_entropy_at_298_K_J_mol_K": 20.6, "ωB97M-V_reaction_free_energy_at_1_bar_kJ_mol": {"100 °C": -81.9, "200 °C": -83.9, "300 °C": -85.8, "400 °C": -87.7}, "paths": [{"whole_spin": "singlet", "tries": 64, "path": "The lowest found. A lower one may exist.", "stages": [{"no_barrier": "On the potential the free reactants can fall together into the products' complex with no barrier. ωB97X-D3(BJ) single points at 21 places on that approach, from +2 to -173 kJ/mol over those molecules in their lowest spins, show none over 4 kJ/mol, though one between two of them wouldn't show, and that functional and basis tend to bind more than ωB97M-V does."}], "lowest_complexes_found": [{"what": "the products' complex", "enthalpy_over_the_free_reactants_at_298_K_kJ_mol": {"ωB97M-V": -248.7, "PW6B95-D3(BJ)": -244.9, "PBE0-D3(BJ)": -239.4, "r²SCAN-D4": -254.0, "range": "14.6 kJ/mol, 6% of their mean size", "signs": "agree"}, "entropy_at_298_K_J_mol_K": -164.8, "parting": ["Ga–F 1.91 Å, order 0.54", "Ga–C 4.48 Å, order 0.00"], "forming": ["Ga–C 1.93 Å, order 1.12", "Ga–F 1.99 Å, order 0.43"], "other_bonds_between_the_two": ["F–Ga 1.99 Å, order 0.43"], "charge_on_the_first_reactants_atoms_e": -0.2}]}], "rates": {"no_saddle": "The methods enter only by the reaction's free energy, so their agreement says nothing of the rate's error.", "°C": [100, 200, 300, 400], "log10_rate_constant_cm3_per_molecule_and_s": {"hard spheres": [-9.5, -9.5, -9.5, -9.4]}, "ωB97M-V_log10_chance_per_collision": [0.0, 0.0, 0.0, 0.0], "ωB97M-V_limited_at_300_°C_by": "the reactants' meeting, so this is only a ceiling, and the need to line up can make the real rate far lower"}, "doubts": ["Some of these results are doubtful; see the notes after them."], "notes_on_the_results": {"doubts": ["At 100 °C and 1 bar a complex's free energy in ωB97M-V is 105 kJ/mol under both the free reactants' and the products'. So once collisions have cooled it the pair can be held there, and the products may come far more slowly than this rate, which counts only free reactants."]}, "run_times": ["search over shapes, conformers and spins, with the learned potential OrbMol-v2, 4 runs (4 to 13 atoms): 18 to 21 s each on 4 vCPUs (AMD EPYC, Intel Xeon).", "ωB97X-D3(BJ) relaxations and vibrations, and single points in four functionals, in PySCF, 4 runs (4 to 13 atoms): 86 to 341 s each on 4 vCPUs (AMD EPYC, Intel Xeon).", "search for a reaction's path, with the learned potential OrbMol-v2 (17 atoms): 412 s on 16 vCPUs (AMD EPYC).", "ωB97X-D3(BJ) single points along a path, in PySCF (17 atoms): 357 s on 8 vCPUs (AMD EPYC).", "ωB97X-D3(BJ) relaxation of a complex, its vibrations, and single points in four functionals, in PySCF (17 atoms): 1,481 s on 8 vCPUs (AMD EPYC).", "CCSD(T) in a triple-zeta basis, and MP2 in that and a quadruple-zeta one, in PySCF (4 atoms): 91 s on 4 vCPUs (Intel Xeon).", "CCSD(T) in a triple-zeta basis, and MP2 in that and a quadruple-zeta one, in PySCF, 3 runs (7 to 13 atoms): 100 to 567 s each on 8 vCPUs (AMD EPYC, Intel Xeon)."]}